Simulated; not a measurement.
{"series": "Adsorption of NHx on Pt(111), with a quarter layer of O in fcc hollows (2×2)", "what_changes": "the number of H", "about": "These values are gathered from the members' own records, and the series may have further members that aren't given here. A pair of members is compared in the methods that have both. The methods disagree on it if two put it in opposite orders, each by more than any stated margin, and it's otherwise too close to tell if one is within that margin. Signs are counted likewise. A percentage is null where the mean size is within the margin. Agreement between methods doesn't show that they're right.", "quantities": [{"quantity": "adsorption energy, in eV", "methods_and_checks": ["Plane-wave PAW DFT, with one adsorbate in a periodic slab's cell. A learned potential proposed the poses, r²SCAN+rVV10 relaxed the best, and the other functionals took its lowest structure, which they relaxed again on metals and left as it was elsewhere, so another form may be lower in them. Each value is for the lowest structure found in which the adsorbate stays whole, counted from the clean slab and the free adsorbate, and is negative for binding. A member that reacted in every start, or in effect in its lowest structure, is missing. Reactions weren't searched for and no barrier was calculated, so a member with no remark on a lower product may be only metastable too. Members can also differ in their cell, as each one's coverage shows, and unlike surfaces in their slab's thickness and in how fully they're ended."], "members": [{"member": "N", "note": "0.9 per nm²; N bonded to the surface's O at 1.24 Å, with 2 Pt–O bonds of the slab opened; the search also met a lower product of a reaction, at -4.54 eV in r²SCAN+rVV10; its class is unchecked against measurements; its own record has a doubt", "r²SCAN+rVV10": -3.95}, {"member": "NH2", "note": "0.9 per nm²; N bonded to the surface's Pt at 2.05 Å; its class is unchecked against measurements", "r²SCAN+rVV10": -2.3, "rev-vdW-DF2": -2.35, "vdW-DF2": -2.03, "RPBE": -1.7}, {"member": "NH3", "note": "0.9 per nm²; N bonded to the surface's Pt at 2.12 Å; its class is unchecked against measurements", "r²SCAN+rVV10": -1.4, "rev-vdW-DF2": -1.25, "vdW-DF2": -0.93, "RPBE": -0.68}], "agreement": {"margin": 0.05, "all methods": {"on_each_member's_sign": {"agree": 2, "disagree": 0}, "on_each_pair's_order": {"agree": 1, "disagree": 0}}, "rev-vdW-DF2 against r²SCAN+rVV10": {"on_each_member's_sign": {"agree": 2, "disagree": 0}, "on_each_pair's_order": {"agree": 1, "disagree": 0}, "mean_difference": 0.05, "mean_absolute_difference_as_percent_of_the_mean_size": 5.4, "mean_absolute_difference_in_changes_between_members_as_percent_of_their_mean_size": 22.2}, "vdW-DF2 against r²SCAN+rVV10": {"on_each_member's_sign": {"agree": 2, "disagree": 0}, "on_each_pair's_order": {"agree": 1, "disagree": 0}, "mean_difference": 0.37, "mean_absolute_difference_as_percent_of_the_mean_size": 20.0, "mean_absolute_difference_in_changes_between_members_as_percent_of_their_mean_size": 22.2}, "RPBE against r²SCAN+rVV10": {"on_each_member's_sign": {"agree": 2, "disagree": 0}, "on_each_pair's_order": {"agree": 1, "disagree": 0}, "mean_difference": 0.66, "mean_absolute_difference_as_percent_of_the_mean_size": 35.7, "mean_absolute_difference_in_changes_between_members_as_percent_of_their_mean_size": 13.3}}}]}